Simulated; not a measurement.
{"material": "P4₂/mnm SnO₂(100) on Fm-3m AgBr(110)", "family": "junctions of semiconductors and insulators", "design": {"substrate": "AgBr", "film": "SnO2", "fit": 1}, "method": "One abrupt interface between two stoichiometric slabs in vacuum, at 0 K, with the film strained to the substrate. Indices are on the axes of each space group's standard setting. Each crystal was relaxed beforehand in r²SCAN+rVV10 in VASP. The learned potential PET-MAD ranked its faces and endings, and with D3 chose the arrangement, and but for magnetic metals and some other magnets set the film's thinning and inner displacements and each slab's far face, which DFT holds as they are. r²SCAN+rVV10 in our DFT code (PAW, 480 eV, dipole correction) relaxed up to 6 Å on each side of the interface, and the same atoms of each slab alone, for up to three pairs of endings. The values are those of the pair with the highest work of separation less the cost of its two cuts, which is the potential's less what the bare slabs gain in DFT. Band edges are those of the unstrained bulk crystals in HSE06, plus any spin–orbit shift from r²SCAN in VASP, lined up by the atoms' potentials in each slab's middle, and followed to the interface along any field there.", "check_against_measurements": {"summary": "The valence offsets were compared with published measurements on 103 pairs, whatever face was measured, and the conduction offsets on 40, many of them derived from measured gaps. They were 0.91 and 0.93 eV off (root mean square). Half of the valence offsets were within 0.38 eV, but 19 missed by over 1 eV, and the worst by 3.9 eV. Sorted afterwards, those with a face that is said to be made neutral by a partly filled plane, or with a warning of a field, did no better than predicting no change, and those with a gap of over 6 eV were about 1.2 eV off. The work and the dipole are unchecked. About a fifth of the library was added after this comparison: most of its magnets, ordered alloys and semimetals, every crystal of over 24 atoms, and those with Pr, Nd or a noble gas.", "properties": {"valence offset": {"bar": "missed, with a mean error in a change of 0.92 eV, against a bar of 0.35 and 1.76 for predicting no change", "least_change_taken_as_resolved": "0.95 eV"}, "conduction offset": {"bar": "missed, with a mean error in a change of 0.70 eV, against a bar of 0.35 and 1.42 for predicting no change", "least_change_taken_as_resolved": "0.95 eV"}}}, "known_limit": "Our DFT code often warns that a k-mesh, which is shifted off Γ, lacks the crystal's symmetry. For 107 bulk crystals with that warning, the HSE06 gaps were within 0.1 eV of VASP's. Its effect on the slabs is untested.", "warnings": ["Nothing tests how far the two crystals would react in time, or whether this interface could be grown. Other faces, endings or oxygen contents can give very different values."], "caution": "Some of these results are doubtful; see the notes after them.", "substrate": {"formula": "AgBr", "space_group": "Fm-3m", "lattice_lengths_A": [5.74, 5.74, 5.74], "face": "(110)", "cells_in_the_ending": 1, "outer_planes_before_relaxing": "AgBr, AgBr at 2.0 Å", "on_the_relaxed_bare_face": "each element's outermost atom lies at a depth of 0.0 Å for Br and 0.7 Å for Ag", "hse06_gap_eV": 1.94, "r2scan_rvv10_gap_without_spin_orbit_coupling_eV": 1.24, "spin_orbit_coupling_included": true, "bare_ionisation_energy_eV": 6.5, "bare_electron_affinity_eV": 4.56}, "film": {"formula": "SnO2", "space_group": "P4_2/mnm", "lattice_lengths_A": [4.752, 4.752, 3.205], "face": "(100)", "cells_in_the_ending": 1, "outer_planes_before_relaxing": "O, Sn at 0.9 Å, O at 1.8 Å, O at 2.4 Å", "on_the_relaxed_bare_face": "each element's outermost atom lies at a depth of 0.0 Å for O and 1.0 Å for Sn", "note": "The lattice lengths are the unstrained crystal's, and the bare levels the strained film's.", "hse06_gap_eV": 2.85, "r2scan_rvv10_gap_without_spin_orbit_coupling_eV": 1.75, "spin_orbit_coupling_included": true, "bare_ionisation_energy_eV": 9.1, "bare_electron_affinity_eV": 6.25}, "fit": "3 cells of SnO₂(100) on 2 of AgBr(110), with [01-1] along [001], in 46.6 Å² and 116 atoms; the film is strained by +3.4% and −1.4% in the plane and −0.9% along its normal", "values": {"valence_offset_eV": -1.97, "conduction_offset_eV": -1.06, "work_of_separation_J_per_m2": 0.83, "shortest_distance_across_A": 2.27, "interface_dipole_eV": 0.63, "alignment": "staggered (type II), with the lower conduction edge in SnO₂ and the higher valence edge in AgBr"}, "standard_errors": {}, "definitions": {"valence_offset_eV": "The film's valence edge less the substrate's.", "conduction_offset_eV": "The film's conduction edge less the substrate's.", "work_of_separation_J_per_m2": "The energy to part the interface into two relaxed slabs, with the film still strained.", "shortest_distance_across_A": "The shortest distance between an atom of the substrate and one of the film.", "interface_dipole_eV": "How far joining raises the film's levels against the substrate's, from where a common vacuum level puts them."}, "search": ["the learned potential PET-MAD, with D3's dispersion, relaxed 32 placings, and has a work of separation of 0.77 J/m² for this one", "AgBr ends, before relaxing and in one cell of its face, in AgBr, AgBr at 2.0 Å", "SnO₂ ends, before relaxing and in one cell of its face, in O, Sn at 0.9 Å, O at 1.8 Å, O at 2.4 Å"], "other_endings": [], "bonding": "shortest distance across 2.27 Å (O–Ag, the film's atom first); contacts within 1.17 times their covalent radii and 0.7 Å of both atoms' shortest: O–Ag 6.4 per nm² at 2.27–2.38 Å, Sn–Br 4.3 per nm² at 2.75–2.83 Å", "structure": {"cell_A": [[0.0, 5.74, 0.0], [-8.117, 0.0, 0.0], [0.0, 0.0, 53.76]], "symbols": "Ag Br Ag Br Ag Br Ag Br Ag Br Ag Br Ag Br Ag Br Ag Br Ag Br Ag Br Ag Br Ag Br Ag Br Ag Br Ag Br Ag Br Ag Br Ag Br Ag Br Ag Br Ag Br O Sn O O Sn O O Sn O O Sn O O Sn O O Sn O O Sn O O Sn O O Sn O O Sn O O Sn O O Sn O O Sn O O Sn O O Sn O O Sn O O Sn O O Sn O O Sn O O Sn O O Sn O O Sn O O Sn O O Sn O", "substrate_atoms": 44, "positions_from_the_learned_potential_A": [[-4.06, 0.02, 6.93], [-4.05, 2.89, 6.53], [-2.02, 2.88, 8.47], [-2.03, 0.02, 8.78], [-4.06, 0.01, 10.8], [-4.05, 2.88, 10.68], [-2.03, 2.87, 12.76], [-2.03, 0.0, 12.76], [-4.06, 5.74, 14.79], [-4.06, 2.87, 14.79], [-2.03, 2.87, 16.82], [-2.03, 0.0, 16.82], [-4.06, 0.0, 18.85], [-4.06, 2.87, 18.85], [-2.03, 2.87, 20.88], [-2.03, 0.0, 20.88], [-4.27, 5.64, 22.96], [-4.07, 2.81, 22.93], [-2.04, 2.83, 24.97], [-2.03, 5.7, 24.57], [-3.77, 0.93, 26.56], [-3.63, 3.85, 27.17], [-0.0, 0.02, 6.93], [-8.11, 2.89, 6.53], [-6.08, 2.88, 8.47], [-6.09, 0.02, 8.78], [-0.0, 0.01, 10.8], [-8.11, 2.88, 10.68], [-6.09, 2.87, 12.76], [-6.09, 0.0, 12.76], [0.0, 5.74, 14.79], [0.0, 2.87, 14.79], [-6.09, 2.87, 16.82], [-6.09, 0.0, 16.82], [0.0, 0.0, 18.85], [0.0, 2.87, 18.85], [-6.09, 2.87, 20.88], [-6.09, 0.0, 20.88], [-7.92, 0.1, 22.97], [-8.08, 2.94, 22.92], [-6.06, 2.72, 26.44], [-6.08, 0.12, 25.16], [-0.18, 4.78, 26.47], [-0.51, 2.04, 27.17], [-5.98, 0.26, 47.23], [-6.99, 1.7, 46.22], [-5.01, 1.63, 45.35], [-7.77, 0.61, 44.71], [-6.95, 4.63, 43.83], [-6.13, 2.92, 42.93], [-6.13, 0.06, 42.38], [-6.96, 1.75, 41.48], [-5.09, 1.53, 40.57], [-7.79, 0.58, 40.04], [-6.96, 4.62, 39.13], [-6.12, 2.93, 38.21], [-6.12, 0.06, 37.69], [-6.96, 1.75, 36.77], [-5.09, 1.53, 35.86], [-7.79, 0.58, 35.33], [-6.96, 4.62, 34.42], [-6.13, 2.92, 33.52], [-6.13, 0.03, 32.94], [-6.95, 1.75, 32.09], [-5.06, 1.59, 31.18], [-7.72, 0.66, 30.55], [-6.99, 4.56, 29.79], [-6.11, 3.04, 28.79], [-0.57, 2.17, 47.23], [-1.58, 3.61, 46.22], [-7.72, 3.54, 45.35], [-2.35, 2.52, 44.71], [-1.54, 0.8, 43.83], [-0.72, 4.84, 42.93], [-0.72, 1.97, 42.38], [-1.55, 3.66, 41.48], [-7.79, 3.45, 40.57], [-2.38, 2.49, 40.04], [-1.55, 0.8, 39.13], [-0.71, 4.84, 38.21], [-0.71, 1.97, 37.69], [-1.55, 3.66, 36.77], [-7.79, 3.45, 35.86], [-2.38, 2.49, 35.33], [-1.55, 0.8, 34.42], [-0.72, 4.84, 33.51], [-0.74, 1.95, 32.95], [-1.56, 3.66, 32.08], [-7.79, 3.46, 31.23], [-2.31, 2.58, 30.5], [-1.55, 0.77, 29.66], [-0.55, 4.98, 28.7], [-3.27, 4.09, 47.23], [-4.29, 5.52, 46.22], [-2.31, 5.45, 45.35], [-5.06, 4.44, 44.71], [-4.25, 2.71, 43.83], [-3.42, 1.01, 42.93], [-3.42, 3.88, 42.38], [-4.25, 5.58, 41.48], [-2.38, 5.36, 40.57], [-5.09, 4.4, 40.04], [-4.25, 2.71, 39.13], [-3.42, 1.01, 38.21], [-3.42, 3.88, 37.69], [-4.25, 5.58, 36.77], [-2.38, 5.36, 35.86], [-5.09, 4.4, 35.33], [-4.25, 2.71, 34.42], [-3.42, 1.02, 33.5], [-3.44, 3.88, 32.94], [-4.23, 5.61, 32.05], [-2.34, 5.38, 31.16], [-5.02, 4.52, 30.52], [-4.27, 2.7, 29.67], [-3.38, 1.06, 28.77]], "relaxed_positions_A": [[-4.06, 0.02, 6.93], [-4.05, 2.89, 6.53], [-2.02, 2.88, 8.47], [-2.03, 0.02, 8.78], [-4.06, 0.01, 10.8], [-4.05, 2.88, 10.68], [-2.03, 2.87, 12.76], [-2.03, 0.0, 12.76], [-4.06, 5.74, 14.79], [-4.06, 2.87, 14.79], [-2.03, 2.87, 16.82], [-2.03, 0.0, 16.82], [-4.06, 0.0, 18.85], [-4.06, 2.87, 18.85], [-2.03, 2.87, 20.88], [-2.03, 0.0, 20.88], [-4.22, 5.66, 22.89], [-4.1, 2.81, 22.99], [-2.04, 2.82, 24.88], [-2.03, 5.69, 24.6], [-3.77, 0.98, 26.49], [-3.58, 3.87, 27.19], [-0.0, 0.02, 6.93], [-8.11, 2.89, 6.53], [-6.08, 2.88, 8.47], [-6.09, 0.02, 8.78], [-0.0, 0.01, 10.8], [-8.11, 2.88, 10.68], [-6.09, 2.87, 12.76], [-6.09, 0.0, 12.76], [0.0, 5.74, 14.79], [0.0, 2.87, 14.79], [-6.09, 2.87, 16.82], [-6.09, 0.0, 16.82], [0.0, 0.0, 18.85], [0.0, 2.87, 18.85], [-6.09, 2.87, 20.88], [-6.09, 0.0, 20.88], [-7.97, 0.09, 22.88], [-8.06, 2.94, 23.0], [-6.06, 2.75, 26.35], [-6.1, 0.1, 25.21], [-0.18, 4.71, 26.41], [-0.54, 1.99, 27.22], [-5.97, 0.27, 47.14], [-6.99, 1.7, 46.13], [-5.01, 1.63, 45.26], [-7.76, 0.61, 44.62], [-6.95, 4.63, 43.74], [-6.12, 2.93, 42.84], [-6.12, 0.06, 42.29], [-6.95, 1.76, 41.39], [-5.08, 1.54, 40.48], [-7.79, 0.58, 39.95], [-6.95, 4.63, 39.04], [-6.12, 2.93, 38.12], [-6.12, 0.06, 37.6], [-6.95, 1.76, 36.68], [-5.08, 1.54, 35.77], [-7.79, 0.58, 35.24], [-6.95, 4.63, 34.33], [-6.13, 2.92, 33.45], [-6.12, 0.04, 32.87], [-6.95, 1.75, 32.0], [-5.05, 1.61, 31.12], [-7.71, 0.66, 30.47], [-7.0, 4.56, 29.7], [-6.12, 3.03, 28.72], [-0.56, 2.18, 47.14], [-1.58, 3.62, 46.13], [-7.71, 3.55, 45.26], [-2.35, 2.53, 44.62], [-1.54, 0.81, 43.74], [-0.71, 4.84, 42.84], [-0.71, 1.98, 42.29], [-1.54, 3.67, 41.39], [-7.78, 3.45, 40.48], [-2.37, 2.5, 39.95], [-1.54, 0.8, 39.04], [-0.71, 4.85, 38.12], [-0.7, 1.97, 37.6], [-1.54, 3.67, 36.68], [-7.78, 3.45, 35.77], [-2.37, 2.5, 35.24], [-1.54, 0.8, 34.33], [-0.72, 4.84, 33.44], [-0.72, 1.96, 32.88], [-1.56, 3.67, 31.99], [-7.77, 3.47, 31.17], [-2.31, 2.58, 30.44], [-1.55, 0.78, 29.56], [-0.58, 4.93, 28.66], [-3.27, 4.09, 47.14], [-4.28, 5.53, 46.13], [-2.3, 5.46, 45.26], [-5.05, 4.44, 44.62], [-4.24, 2.72, 43.74], [-3.42, 1.02, 42.84], [-3.41, 3.89, 42.29], [-4.24, 5.58, 41.39], [-2.37, 5.37, 40.48], [-5.08, 4.41, 39.95], [-4.25, 2.71, 39.04], [-3.41, 1.02, 38.12], [-3.41, 3.89, 37.6], [-4.24, 5.58, 36.68], [-2.37, 5.37, 35.77], [-5.08, 4.41, 35.24], [-4.25, 2.71, 34.33], [-3.41, 1.02, 33.43], [-3.43, 3.89, 32.87], [-4.22, 5.62, 31.95], [-2.32, 5.4, 31.09], [-5.02, 4.52, 30.45], [-4.27, 2.7, 29.58], [-3.41, 1.03, 28.73]], "largest_force_eV_per_A": 0.059}, "notes_on_the_results": {"warnings": ["The joined cell has rearranged, moving an atom of Ag in AgBr by 1.4 Å, and another search could end elsewhere."]}, "run_times": ["structure search with the learned potential PET-MAD and D3 (116 atoms): 350 s on 16 vCPUs (AMD EPYC).", "r²SCAN+rVV10 potentials and edges of a bulk crystal in our DFT code, 2 runs (2 to 6 atoms): 5 to 6 s each on 16 vCPUs (AMD EPYC, Intel Xeon).", "HSE06 band edges of a bulk crystal in our DFT code, 2 runs (2 to 6 atoms): 5 s each on 16 vCPUs (AMD EPYC).", "r²SCAN+rVV10 relaxation of a slab in our DFT code, 3 runs (44 to 116 atoms): 42 to 514 s each on 16 vCPUs (Intel Xeon).", "r²SCAN+rVV10 single point of a slab in our DFT code, 3 runs (44 to 116 atoms): 41 to 247 s each on 16 vCPUs (Intel Xeon)."]}